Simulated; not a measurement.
{"formula": "MnPd7Au4", "space_group": "P-1", "property": "orbital make-up of the electronic states", "method": {"name": "r²SCAN, with Löwdin's projections of the states", "program": "our DFT code", "known_error": "In our tests on 61 crystals, our DFT code and VASP agreed within 0.05 eV on a centre and 1 point on a share nine times in ten, but another choice of orbitals often changes a share by 10 to 60% of itself, and typically moves a centre by 0.1 eV, or by 0.3 for an early metal's d and 0.7 for a metal's p."}, "notes": ["Our DFT code projects the states on free atoms' orbitals, made orthogonal by Löwdin's method, and our own script averages over energy, so counts and shares are approximate.", "A shell's centre is the mean energy of the middle 80% of its filled states, over all its element's atoms, and its marks are the means around their 10% and 90% points. Its count includes its share of the bonds, so a formally empty shell has one too.", "Energies are from the Fermi level, and states are counted down to −12 eV. A shell may have gaps between its marks, so its centre is a mean and needn't be a level. Weight in a distant band can pull a mark far out, and the centre too.", "Densities of states are of both spins, and are converged to about 5%, except beside narrow peaks and in dips. Those at the Fermi level are averaged over about 0.1 eV, so beside a steep edge they take in its tail.", "The rest of the states lies in shells that aren't named, such as most elements' outer s, or in no orbital, as between the atoms. Most metals' empty p shells aren't projected on, so their neighbours' counts and shares take in part of that weight.", "These states are calculated without spin–orbit coupling, which would split Au 5d.", "The remaining notes are on the crystal's structure and ground state.", "r²SCAN can give a metal moments that are too large, or that the real one lacks, and can choose the wrong order."], "structure": {"cell": {"a": 4.875, "b": 5.63, "c": 7.458, "alpha": 78.48, "beta": 71.12, "gamma": 89.84}, "sites": [["Mn", "1a", 0, 0, 0], ["Pd", "1c", 0, 0.5, 0], ["Pd", "2i", 0.1675, 0.9187, 0.3273], ["Pd", "2i", 0.3289, 0.3276, 0.673], ["Pd", "2i", 0.4999, 0.2463, 0.9996], ["Au", "2i", 0.1703, 0.4203, 0.3309], ["Au", "2i", 0.3302, 0.8332, 0.6697]], "relaxed_in": "r²SCAN", "starting_structure": "a guess, made by putting other elements into another crystal's structure, and relaxing or resizing it with learned potentials"}, "values": {"filled_shells": {"Mn 3d": {"electrons_per_atom": 5.4, "centre_eV": -2.98, "lower_mark_eV": -4.5, "upper_mark_eV": -1.2}, "Pd 4d": {"electrons_per_atom": 9.4, "centre_eV": -2.2, "lower_mark_eV": -4.6, "upper_mark_eV": -0.5}, "Au 5d": {"electrons_per_atom": 9.7, "centre_eV": -4.08, "lower_mark_eV": -5.6, "upper_mark_eV": -1.5}}, "states_at_the_fermi_level_per_eV_per_atom": 0.48, "mean_states_per_eV_per_atom_in_ranges_from_the_fermi_level": {"−1.5 to 0 eV": 1.61, "−0.3 to 0 eV": 1.13, "0 to 0.3 eV": 0.33, "0 to 1.5 eV": 0.31}, "shares_at_the_fermi_level_percent": {"Pd 4d": 72, "Au 5d": 9, "Mn 3d": 1, "the rest": 18}, "states_at_the_fermi_level_per_eV_per_atom_of_its_element": {"Mn 3d": 0.067, "Pd 4d": 0.59, "Au 5d": 0.13}}, "ground_state": {"method": "r²SCAN", "program": "our DFT code", "energy_above_hull_meV_per_atom": 6, "magnetic_order": "antiferromagnetic"}, "notes_on_the_results": {"notes": ["Within 1.5 eV of the Fermi level the density of states, per eV and atom and averaged over about 0.1 eV, is highest (1.96) at −0.45 eV. Within 1.5 eV of the Fermi level it is lowest (0.27) at +0.40 eV."]}, "run_times": {"this_property": ["Our DFT code, r²SCAN single point with density of states (24 atoms, 5×5×5 k-mesh, 900-point k-mesh for the density of states, spin-polarised): 6.1 min on 16 vCPUs (AMD EPYC)."]}}